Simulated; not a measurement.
{"material": "R-3 ZnGeO₃(0001) on P-3m1 HfS₂(0001)", "family": "junctions of semiconductors and insulators", "design": {"substrate": "HfS2", "film": "ZnGeO3", "fit": 1}, "method": "One abrupt interface between two stoichiometric slabs in vacuum, at 0 K, with the film strained to the substrate. Indices are on the axes of each space group's standard setting. Each crystal was relaxed beforehand in r²SCAN+rVV10 in VASP. The learned potential PET-MAD ranked its faces and endings, and with D3 chose the arrangement, and but for magnetic metals and some other magnets set the film's thinning and inner displacements and each slab's far face, which DFT holds as they are. r²SCAN+rVV10 in our DFT code (PAW, 480 eV, dipole correction) relaxed up to 6 Å on each side of the interface, and the same atoms of each slab alone, for up to three pairs of endings. The values are those of the pair with the highest work of separation less the cost of its two cuts, which is the potential's less what the bare slabs gain in DFT. Band edges are those of the unstrained bulk crystals in HSE06, plus any spin–orbit shift from r²SCAN in VASP, lined up by the atoms' potentials in each slab's middle, and followed to the interface along any field there.", "check_against_measurements": {"summary": "The valence offsets were compared with published measurements on 103 pairs, whatever face was measured, and the conduction offsets on 40, many of them derived from measured gaps. They were 0.91 and 0.93 eV off (root mean square). Half of the valence offsets were within 0.38 eV, but 19 missed by over 1 eV, and the worst by 3.9 eV. Sorted afterwards, those with a face that is said to be made neutral by a partly filled plane, or with a warning of a field, did no better than predicting no change, and those with a gap of over 6 eV were about 1.2 eV off. The work and the dipole are unchecked. About a fifth of the library was added after this comparison: most of its magnets, ordered alloys and semimetals, every crystal of over 24 atoms, and those with Pr, Nd or a noble gas.", "properties": {"valence offset": {"bar": "missed, with a mean error in a change of 0.92 eV, against a bar of 0.35 and 1.76 for predicting no change", "least_change_taken_as_resolved": "0.95 eV"}, "conduction offset": {"bar": "missed, with a mean error in a change of 0.70 eV, against a bar of 0.35 and 1.42 for predicting no change", "least_change_taken_as_resolved": "0.95 eV"}}}, "known_limit": "Our DFT code often warns that a k-mesh, which is shifted off Γ, lacks the crystal's symmetry. For 107 bulk crystals with that warning, the HSE06 gaps were within 0.1 eV of VASP's. Its effect on the slabs is untested.", "warnings": ["Nothing tests how far the two crystals would react in time, or whether this interface could be grown. Other faces, endings or oxygen contents can give very different values."], "substrate": {"formula": "HfS2", "space_group": "P-3m1", "lattice_lengths_A": [3.63, 3.63, 5.885], "face": "(0001)", "cells_in_the_ending": 1, "outer_planes_before_relaxing": "S, Hf at 1.4 Å, S at 2.9 Å", "on_the_relaxed_bare_face": "each element's outermost atom lies at a depth of 0.0 Å for S and 1.4 Å for Hf", "hse06_gap_eV": 1.85, "r2scan_rvv10_gap_without_spin_orbit_coupling_eV": 1.33, "spin_orbit_coupling_included": true, "bare_ionisation_energy_eV": 6.81, "bare_electron_affinity_eV": 4.96}, "film": {"formula": "ZnGeO3", "space_group": "R-3", "lattice_lengths_A": [4.965, 4.965, 13.788], "face": "(0001)", "cells_in_the_ending": 1, "outer_planes_before_relaxing": "Zn, O₃ at 0.8 Å, Ge₂ at 1.8 Å, O₃ at 2.9 Å", "on_the_relaxed_bare_face": "each element's outermost atom lies at a depth of 0.0 Å for Zn, 0.4 Å for O and 1.4 Å for Ge", "note": "The lattice lengths are the unstrained crystal's, and the bare levels the strained film's.", "hse06_gap_eV": 4.46, "r2scan_rvv10_gap_without_spin_orbit_coupling_eV": 3.2, "spin_orbit_coupling_included": true, "bare_ionisation_energy_eV": 7.28, "bare_electron_affinity_eV": 2.81}, "fit": "4 cells of ZnGeO₃(0001) on 7 of HfS₂(0001), with [11-20] along [5-4-10], in 79.9 Å² and 244 atoms; the film is strained by −3.3% and −3.3% in the plane and +2.6% along its normal", "values": {"valence_offset_eV": 0.19, "conduction_offset_eV": 2.81, "work_of_separation_J_per_m2": 0.48, "shortest_distance_across_A": 2.56, "interface_dipole_eV": 0.66, "alignment": "staggered (type II), with the lower conduction edge in HfS₂ and the higher valence edge in ZnGeO₃"}, "standard_errors": {}, "definitions": {"valence_offset_eV": "The film's valence edge less the substrate's.", "conduction_offset_eV": "The film's conduction edge less the substrate's.", "work_of_separation_J_per_m2": "The energy to part the interface into two relaxed slabs, with the film still strained.", "shortest_distance_across_A": "The shortest distance between an atom of the substrate and one of the film.", "interface_dipole_eV": "How far joining raises the film's levels against the substrate's, from where a common vacuum level puts them."}, "search": ["the learned potential PET-MAD, with D3's dispersion, relaxed 32 placings, and has a work of separation of 0.61 J/m² for this one", "HfS₂ ends, before relaxing and in one cell of its face, in S, Hf at 1.4 Å, S at 2.9 Å", "ZnGeO₃ ends, before relaxing and in one cell of its face, in Zn, O₃ at 0.8 Å, Ge₂ at 1.8 Å, O₃ at 2.9 Å"], "other_endings": [], "bonding": "shortest distance across 2.56 Å (Zn–S, the film's atom first); contacts within 1.17 times their covalent radii and 0.7 Å of both atoms' shortest: Zn–S 3.8 per nm² at 2.56–2.64 Å", "structure": {"cell_A": [[-1.815, 9.431, 0.0], [-7.26, -6.287, 0.0], [0.0, 0.0, 53.76]], "symbols": "S Hf S S Hf S S Hf S S Hf S S Hf S S Hf S S Hf S S Hf S S Hf S S Hf S S Hf S S Hf S S Hf S S Hf S S Hf S S Hf S S Hf S S Hf S S Hf S S Hf S S Hf S S Hf S S Hf S S Hf S S Hf S S Hf S S Hf S S Hf S Zn O O O Ge Ge O O O Zn Zn O O O Ge Ge O O O Zn Zn O O O Ge Ge O O O Zn Zn O O O Ge Ge O O O Zn Zn O O O Ge Ge O O O Zn Zn O O O Ge Ge O O O Zn Zn O O O Ge Ge O O O Zn Zn O O O Ge Ge O O O Zn Zn O O O Ge Ge O O O Zn Zn O O O Ge Ge O O O Zn Zn O O O Ge Ge O O O Zn Zn O O O Ge Ge O O O Zn Zn O O O Ge Ge O O O Zn Zn O O O Ge Ge O O O Zn Zn O O O Ge Ge O O O Zn Zn O O O Ge Ge O O O Zn", "substrate_atoms": 84, "positions_from_the_learned_potential_A": [[-3.63, -2.1, 6.8], [-5.45, -3.16, 8.24], [-5.45, -1.06, 9.67], [-3.63, -2.1, 12.69], [-5.44, -3.14, 14.12], [-5.44, -1.05, 15.56], [-3.63, -2.1, 18.57], [-5.44, -3.14, 20.01], [-5.44, -1.05, 21.44], [-3.63, -2.07, 24.43], [-5.49, -3.08, 25.85], [-5.46, -1.0, 27.3], [-5.45, 1.04, 6.8], [-7.27, -0.01, 8.24], [-7.26, 2.09, 9.67], [-5.44, 1.05, 12.69], [-7.26, 0.0, 14.12], [-7.26, 2.1, 15.56], [-5.44, 1.05, 18.57], [-7.26, 0.0, 20.01], [-7.26, 2.1, 21.44], [-5.45, 1.12, 24.43], [-7.25, 0.06, 25.85], [-7.3, 2.15, 27.29], [-1.82, 1.04, 6.8], [-3.64, -0.01, 8.24], [-3.63, 2.09, 9.67], [-1.81, 1.05, 12.69], [-3.63, 0.0, 14.12], [-3.63, 2.1, 15.56], [-1.81, 1.05, 18.57], [-3.63, 0.0, 20.01], [-3.63, 2.1, 21.44], [-1.85, 1.1, 24.42], [-3.65, 0.02, 25.85], [-3.68, 2.12, 27.32], [-3.63, 4.18, 6.8], [-5.45, 3.13, 8.24], [-5.45, 5.23, 9.67], [-3.63, 4.19, 12.69], [-5.44, 3.14, 14.12], [-5.44, 5.24, 15.56], [-3.63, 4.19, 18.57], [-5.44, 3.14, 20.01], [-5.44, 5.24, 21.44], [-3.65, 4.24, 24.48], [-5.49, 3.2, 25.87], [-5.47, 5.33, 27.32], [-7.26, 4.18, 6.8], [-1.82, 9.42, 8.24], [-7.26, -4.2, 9.67], [-7.26, 4.19, 12.69], [0.0, 0.0, 14.12], [-7.26, -4.19, 15.56], [-7.26, 4.19, 18.57], [0.0, 0.0, 20.01], [-7.26, -4.19, 21.44], [-7.26, 4.25, 24.42], [-0.02, 0.04, 25.82], [-7.27, -4.17, 27.3], [-7.26, -2.1, 6.8], [-1.82, 3.13, 8.24], [-1.82, 5.23, 9.67], [-7.26, -2.1, 12.69], [-1.81, 3.14, 14.12], [-1.81, 5.24, 15.56], [-7.26, -2.1, 18.57], [-1.81, 3.14, 20.01], [-1.81, 5.24, 21.44], [-7.3, -2.05, 24.43], [-1.82, 3.16, 25.87], [-1.79, 5.28, 27.32], [-1.82, 7.33, 6.8], [-3.64, 6.27, 8.24], [-1.82, -1.06, 9.67], [-1.81, 7.33, 12.69], [-3.63, 6.29, 14.12], [-1.81, -1.05, 15.56], [-1.81, 7.33, 18.57], [-3.63, 6.29, 20.01], [-1.81, -1.05, 21.44], [-1.83, 7.36, 24.42], [-3.63, 6.36, 25.88], [-1.81, -0.98, 27.3], [-0.06, 0.13, 46.96], [-1.41, -1.08, 46.59], [-1.33, 6.62, 46.59], [-3.78, 5.85, 46.59], [-2.78, -0.39, 45.6], [-2.78, 6.94, 45.44], [-2.39, -1.84, 44.43], [-4.22, -0.0, 44.43], [-1.72, 0.66, 44.43], [-0.06, 0.13, 43.52], [-2.78, -0.39, 42.74], [-1.35, 6.27, 41.86], [-4.08, 6.04, 41.86], [-1.09, -0.91, 41.86], [-2.78, 6.94, 40.92], [-0.06, 0.13, 40.64], [-2.39, 5.52, 39.7], [-4.2, 7.32, 39.7], [-1.74, 7.99, 39.7], [-2.78, -0.39, 38.83], [-2.78, 6.94, 38.01], [-3.16, 1.03, 37.14], [-1.36, -0.77, 37.14], [-3.81, -1.43, 37.14], [-3.69, -3.01, 36.2], [-2.78, -0.39, 35.92], [-4.21, 0.28, 34.99], [-1.48, 0.51, 34.99], [-2.65, -1.97, 34.99], [-2.78, 6.94, 34.09], [-0.05, 0.13, 33.28], [-1.36, -1.04, 32.41], [-1.33, 6.58, 32.42], [-3.82, 5.89, 32.48], [-2.79, -0.39, 31.38], [-2.79, 6.95, 31.26], [-2.37, -1.84, 30.28], [-4.24, -0.03, 30.25], [-1.76, 0.7, 30.24], [-3.68, -3.06, 29.67], [-0.96, 4.84, 46.96], [-2.32, 3.64, 46.59], [-0.43, 1.9, 46.59], [-2.87, 1.13, 46.59], [-3.69, 4.32, 45.6], [-1.87, 2.23, 45.44], [-3.3, 2.88, 44.43], [-5.13, 4.71, 44.43], [-2.63, 5.38, 44.43], [-0.96, 4.85, 43.52], [-3.69, 4.33, 42.74], [-0.44, 1.55, 41.86], [-3.17, 1.33, 41.86], [-2.0, 3.81, 41.86], [-1.87, 2.23, 40.92], [-0.96, 4.85, 40.64], [-1.49, 0.81, 39.7], [-3.29, 2.61, 39.7], [-0.83, 3.27, 39.7], [-3.69, 4.32, 38.83], [-1.87, 2.23, 38.01], [-4.07, 5.74, 37.14], [-2.26, 3.95, 37.14], [-4.72, 3.28, 37.14], [-4.59, 1.71, 36.2], [-3.69, 4.32, 35.92], [-5.12, 5.0, 34.99], [-2.39, 5.23, 34.99], [-3.56, 2.75, 34.99], [-1.87, 2.23, 34.09], [-0.95, 4.86, 33.28], [-2.25, 3.65, 32.48], [-0.42, 1.84, 32.4], [-2.9, 1.16, 32.42], [-3.68, 4.32, 31.47], [-1.86, 2.23, 31.26], [-3.26, 2.9, 30.34], [-5.12, 4.66, 30.34], [-2.67, 5.4, 30.34], [-4.56, 1.73, 29.66], [-3.69, -3.01, 46.96], [-5.04, -4.22, 46.59], [-4.96, 3.48, 46.59], [-7.41, 2.71, 46.59], [-6.41, -3.54, 45.6], [-6.41, 3.8, 45.44], [-6.02, -4.98, 44.43], [-7.85, -3.15, 44.43], [-5.35, -2.48, 44.43], [-3.69, -3.01, 43.52], [-6.41, -3.53, 42.74], [-4.98, 3.12, 41.86], [-7.71, 2.9, 41.86], [-4.72, -4.05, 41.86], [-6.41, 3.8, 40.92], [-3.69, -3.01, 40.64], [-6.02, 2.38, 39.7], [-7.83, 4.18, 39.7], [-5.37, 4.84, 39.7], [-6.41, -3.53, 38.83], [-6.41, 3.8, 38.01], [-6.79, -2.12, 37.14], [-4.99, -3.91, 37.14], [-7.44, -4.58, 37.14], [-0.06, 0.13, 36.2], [-6.41, -3.53, 35.92], [-7.84, -2.86, 34.99], [-5.11, -2.63, 34.99], [-6.28, -5.11, 34.99], [-6.4, 3.8, 34.09], [-3.7, -3.01, 33.28], [-5.0, -4.2, 32.43], [-4.98, 3.42, 32.48], [-7.46, 2.73, 32.41], [-6.4, -3.54, 31.38], [-6.41, 3.78, 31.26], [-5.96, -4.97, 30.25], [-0.6, 3.12, 30.28], [-5.37, -2.46, 30.25], [-0.06, 0.13, 29.72], [-4.59, 1.7, 46.96], [-5.95, 0.5, 46.59], [-4.06, -1.24, 46.59], [-6.5, -2.01, 46.59], [-7.32, 1.18, 45.6], [-5.5, -0.92, 45.44], [-6.93, -0.27, 44.43], [-8.76, 1.57, 44.43], [-6.26, 2.23, 44.43], [-4.59, 1.7, 43.52], [-7.32, 1.18, 42.74], [-4.07, -1.59, 41.86], [-6.8, -1.81, 41.86], [-5.63, 0.66, 41.86], [-5.5, -0.91, 40.92], [-4.59, 1.7, 40.64], [-5.12, -2.33, 39.7], [-6.92, -0.54, 39.7], [-4.46, 0.13, 39.7], [-7.32, 1.18, 38.83], [-5.5, -0.91, 38.01], [-7.7, 2.6, 37.14], [-5.89, 0.81, 37.14], [-8.35, 0.14, 37.14], [-0.96, 4.85, 36.2], [-7.32, 1.18, 35.92], [-8.75, 1.86, 34.99], [-6.02, 2.08, 34.99], [-7.19, -0.4, 34.99], [-5.5, -0.91, 34.07], [-4.59, 1.68, 33.28], [-5.9, 0.51, 32.41], [-4.06, -1.29, 32.41], [-6.54, -1.98, 32.41], [-7.32, 1.17, 31.38], [-5.5, -0.92, 31.22], [-6.9, -0.27, 30.25], [-1.52, 7.8, 30.24], [-6.26, 2.25, 30.27], [-1.0, 4.85, 29.65]], "relaxed_positions_A": [[-3.63, -2.1, 6.8], [-5.45, -3.16, 8.24], [-5.45, -1.06, 9.67], [-3.63, -2.1, 12.69], [-5.44, -3.14, 14.12], [-5.44, -1.05, 15.56], [-3.63, -2.1, 18.57], [-5.44, -3.14, 20.01], [-5.44, -1.05, 21.44], [-3.64, -2.06, 24.44], [-5.48, -3.09, 25.88], [-5.46, -1.0, 27.31], [-5.45, 1.04, 6.8], [-7.27, -0.01, 8.24], [-7.26, 2.09, 9.67], [-5.44, 1.05, 12.69], [-7.26, 0.0, 14.12], [-7.26, 2.1, 15.56], [-5.44, 1.05, 18.57], [-7.26, 0.0, 20.01], [-7.26, 2.1, 21.44], [-5.45, 1.11, 24.44], [-7.25, 0.06, 25.87], [-7.29, 2.14, 27.31], [-1.82, 1.04, 6.8], [-3.64, -0.01, 8.24], [-3.63, 2.09, 9.67], [-1.81, 1.05, 12.69], [-3.63, 0.0, 14.12], [-3.63, 2.1, 15.56], [-1.81, 1.05, 18.57], [-3.63, 0.0, 20.01], [-3.63, 2.1, 21.44], [-1.85, 1.1, 24.43], [-3.65, 0.02, 25.88], [-3.67, 2.12, 27.33], [-3.63, 4.18, 6.8], [-5.45, 3.13, 8.24], [-5.45, 5.23, 9.67], [-3.63, 4.19, 12.69], [-5.44, 3.14, 14.12], [-5.44, 5.24, 15.56], [-3.63, 4.19, 18.57], [-5.44, 3.14, 20.01], [-5.44, 5.24, 21.44], [-3.65, 4.24, 24.47], [-5.48, 3.19, 25.88], [-5.47, 5.31, 27.33], [-7.26, 4.18, 6.8], [-1.82, 9.42, 8.24], [-7.26, -4.2, 9.67], [-7.26, 4.19, 12.69], [0.0, 0.0, 14.12], [-7.26, -4.19, 15.56], [-7.26, 4.19, 18.57], [0.0, 0.0, 20.01], [-7.26, -4.19, 21.44], [-7.27, 4.25, 24.43], [-0.02, 0.04, 25.85], [-7.28, -4.16, 27.31], [-7.26, -2.1, 6.8], [-1.82, 3.13, 8.24], [-1.82, 5.23, 9.67], [-7.26, -2.1, 12.69], [-1.81, 3.14, 14.12], [-1.81, 5.24, 15.56], [-7.26, -2.1, 18.57], [-1.81, 3.14, 20.01], [-1.81, 5.24, 21.44], [-7.29, -2.05, 24.44], [-1.82, 3.17, 25.88], [-1.8, 5.27, 27.32], [-1.82, 7.33, 6.8], [-3.64, 6.27, 8.24], [-1.82, -1.06, 9.67], [-1.81, 7.33, 12.69], [-3.63, 6.29, 14.12], [-1.81, -1.05, 15.56], [-1.81, 7.33, 18.57], [-3.63, 6.29, 20.01], [-1.81, -1.05, 21.44], [-1.83, 7.36, 24.43], [-3.64, 6.35, 25.88], [-1.82, -1.0, 27.31], [-0.05, 0.12, 46.95], [-1.41, -1.08, 46.59], [-1.33, 6.61, 46.59], [-3.78, 5.84, 46.59], [-2.78, -0.4, 45.59], [-2.78, 6.93, 45.44], [-2.39, -1.85, 44.43], [-4.22, -0.01, 44.43], [-1.72, 0.66, 44.43], [-0.05, 0.12, 43.52], [-2.78, -0.4, 42.74], [-1.35, 6.26, 41.85], [-4.08, 6.04, 41.85], [-1.09, -0.92, 41.85], [-2.78, 6.94, 40.92], [-0.05, 0.13, 40.63], [-2.39, 5.52, 39.7], [-4.2, 7.31, 39.7], [-1.74, 7.98, 39.7], [-2.77, -0.4, 38.83], [-2.78, 6.94, 38.01], [-3.16, 1.02, 37.14], [-1.35, -0.77, 37.14], [-3.81, -1.44, 37.14], [-3.68, -3.02, 36.2], [-2.78, -0.4, 35.92], [-4.21, 0.28, 34.98], [-1.47, 0.5, 34.98], [-2.65, -1.98, 34.98], [-2.78, 6.93, 34.11], [-0.05, 0.13, 33.3], [-1.35, -1.04, 32.38], [-1.33, 6.57, 32.41], [-3.82, 5.89, 32.45], [-2.78, -0.39, 31.37], [-2.78, 6.94, 31.26], [-2.35, -1.84, 30.25], [-4.23, -0.05, 30.23], [-1.77, 0.71, 30.22], [-3.68, -3.05, 29.74], [-0.96, 4.84, 46.95], [-2.32, 3.63, 46.59], [-0.42, 1.9, 46.59], [-2.87, 1.13, 46.59], [-3.68, 4.32, 45.59], [-1.87, 2.22, 45.44], [-3.3, 2.87, 44.43], [-5.13, 4.7, 44.43], [-2.63, 5.37, 44.43], [-0.96, 4.84, 43.52], [-3.68, 4.32, 42.74], [-0.44, 1.55, 41.85], [-3.17, 1.32, 41.85], [-2.0, 3.8, 41.85], [-1.87, 2.22, 40.92], [-0.96, 4.84, 40.63], [-1.48, 0.8, 39.7], [-3.29, 2.6, 39.7], [-0.83, 3.26, 39.7], [-3.68, 4.32, 38.83], [-1.87, 2.22, 38.01], [-4.07, 5.74, 37.14], [-2.26, 3.94, 37.14], [-4.72, 3.27, 37.14], [-4.59, 1.7, 36.2], [-3.68, 4.32, 35.92], [-5.11, 4.99, 34.98], [-2.38, 5.22, 34.98], [-3.55, 2.74, 34.98], [-1.87, 2.23, 34.11], [-0.95, 4.85, 33.29], [-2.25, 3.65, 32.45], [-0.41, 1.83, 32.38], [-2.91, 1.15, 32.41], [-3.68, 4.32, 31.46], [-1.86, 2.23, 31.26], [-3.25, 2.91, 30.31], [-5.12, 4.65, 30.31], [-2.68, 5.4, 30.31], [-4.56, 1.72, 29.73], [-3.68, -3.02, 46.95], [-5.04, -4.23, 46.59], [-4.96, 3.47, 46.59], [-7.41, 2.7, 46.59], [-6.41, -3.54, 45.59], [-6.41, 3.79, 45.44], [-6.02, -4.99, 44.43], [-7.85, -3.15, 44.43], [-5.35, -2.49, 44.43], [-3.68, -3.02, 43.52], [-6.41, -3.54, 42.74], [-4.98, 3.12, 41.85], [-7.71, 2.89, 41.85], [-4.72, -4.06, 41.85], [-6.41, 3.79, 40.92], [-3.68, -3.02, 40.63], [-6.02, 2.37, 39.7], [-7.83, 4.17, 39.7], [-5.37, 4.84, 39.7], [-6.4, -3.54, 38.83], [-6.41, 3.79, 38.01], [-6.79, -2.12, 37.14], [-4.98, -3.92, 37.14], [-7.44, -4.58, 37.14], [-0.05, 0.13, 36.2], [-6.4, -3.54, 35.92], [-7.84, -2.87, 34.98], [-5.1, -2.64, 34.98], [-6.28, -5.12, 34.98], [-6.4, 3.79, 34.11], [-3.7, -3.01, 33.29], [-4.99, -4.2, 32.41], [-4.97, 3.41, 32.46], [-7.47, 2.73, 32.39], [-6.4, -3.54, 31.37], [-6.4, 3.79, 31.26], [-5.95, -4.96, 30.23], [-0.6, 3.1, 30.25], [-5.38, -2.46, 30.23], [-0.05, 0.13, 29.84], [-4.59, 1.69, 46.95], [-5.95, 0.49, 46.59], [-4.05, -1.25, 46.59], [-6.5, -2.02, 46.59], [-7.31, 1.17, 45.59], [-5.5, -0.92, 45.44], [-6.93, -0.27, 44.43], [-8.76, 1.56, 44.43], [-6.26, 2.23, 44.43], [-4.59, 1.7, 43.52], [-7.31, 1.17, 42.74], [-4.07, -1.6, 41.85], [-6.8, -1.82, 41.85], [-5.63, 0.65, 41.85], [-5.5, -0.92, 40.92], [-4.59, 1.7, 40.63], [-5.11, -2.34, 39.7], [-6.92, -0.54, 39.7], [-4.46, 0.12, 39.7], [-7.31, 1.17, 38.83], [-5.5, -0.92, 38.01], [-7.7, 2.59, 37.14], [-5.89, 0.8, 37.14], [-8.35, 0.13, 37.14], [-0.96, 4.84, 36.2], [-7.31, 1.17, 35.92], [-8.74, 1.85, 34.98], [-6.01, 2.08, 34.98], [-7.18, -0.4, 34.98], [-5.5, -0.92, 34.1], [-4.59, 1.68, 33.29], [-5.89, 0.51, 32.39], [-4.06, -1.3, 32.39], [-6.54, -1.98, 32.39], [-7.31, 1.16, 31.37], [-5.5, -0.92, 31.23], [-6.89, -0.26, 30.23], [-1.51, 7.78, 30.23], [-6.27, 2.26, 30.25], [-0.99, 4.85, 29.72]], "largest_force_eV_per_A": 0.066}, "run_times": ["structure search with the learned potential PET-MAD and D3 (244 atoms): 856 s on 16 vCPUs (AMD EPYC).", "r²SCAN+rVV10 potentials and edges of a bulk crystal in our DFT code, 2 runs (3 to 10 atoms): 5 s each on 16 vCPUs (AMD EPYC).", "HSE06 band edges of a bulk crystal in our DFT code, 2 runs (3 to 10 atoms): 8 to 26 s each on 16 vCPUs (AMD EPYC, Intel Xeon).", "r²SCAN+rVV10 relaxation of a slab in our DFT code, 3 runs (84 to 244 atoms): 29 to 724 s each on 16 vCPUs (AMD EPYC).", "r²SCAN+rVV10 single point of a slab in our DFT code (244 atoms): 1,261 s on 60 vCPUs (Intel Xeon).", "r²SCAN+rVV10 single point of a slab in our DFT code, 2 runs (84 to 160 atoms): 138 to 191 s each on 16 vCPUs (AMD EPYC, Intel Xeon)."]}